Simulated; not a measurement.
{"series": "Adsorption of the compounds SiX4 on Si(100)-(2×1), with one F on each dimer atom", "what_changes": "the ligands", "about": "These values are gathered from the members' own records, and the series may have further members that aren't given here. A pair of members is compared in the methods that have both. The methods disagree on it if two put it in opposite orders, each by more than any stated margin, and it's otherwise too close to tell if one is within that margin. Signs are counted likewise. A percentage is null where the mean size is within the margin. Agreement between methods doesn't show that they're right.", "quantities": [{"quantity": "adsorption energy, in eV", "methods_and_checks": ["Plane-wave PAW DFT, with one adsorbate in a periodic slab's cell. A learned potential proposed the poses, r²SCAN+rVV10 relaxed the best, and the other functionals took its lowest structure, which they relaxed again on metals and left as it was elsewhere, so another form may be lower in them. Each value is for the lowest structure found in which the adsorbate stays whole, counted from the clean slab and the free adsorbate, and is negative for binding. A member that reacted in every start, or in effect in its lowest structure, is missing. Reactions weren't searched for and no barrier was calculated, so a member with no remark on a lower product may be only metastable too. Members can also differ in their cell, as each one's coverage shows, and unlike surfaces in their slab's thickness and in how fully they're ended."], "members": [{"member": "SiH4", "note": "0.8 per nm²; no bond to the surface; its class is unchecked against measurements", "r²SCAN+rVV10": -0.24, "rev-vdW-DF2": -0.21, "RPBE-D3": -0.16, "HSE06-D3": -0.27, "ωB97M-V": -0.28}, {"member": "SiF4", "note": "0.8 per nm²; no bond to the surface; its class is unchecked against measurements", "r²SCAN+rVV10": -0.42, "rev-vdW-DF2": -0.28, "RPBE-D3": -0.2, "HSE06-D3": -0.34, "ωB97M-V": -0.4}, {"member": "SiCl4", "note": "0.8 per nm²; no bond to the surface; its class is unchecked against measurements", "r²SCAN+rVV10": -0.33, "rev-vdW-DF2": -0.24, "RPBE-D3": -0.14, "HSE06-D3": -0.36, "ωB97M-V": -0.37}, {"member": "SiMe4", "note": "0.8 per nm²; no bond to the surface; its class is unchecked against measurements", "r²SCAN+rVV10": -0.3, "rev-vdW-DF2": -0.25, "RPBE-D3": -0.25, "HSE06-D3": -0.31, "ωB97M-V": -0.32}, {"member": "Si(OEt)4", "note": "0.8 per nm²; no bond to the surface; the search also met a lower product of a reaction, at -1.10 eV in r²SCAN+rVV10; its class is unchecked against measurements", "r²SCAN+rVV10": -0.59, "rev-vdW-DF2": -0.43, "RPBE-D3": -0.32, "HSE06-D3": -0.5, "ωB97M-V": -0.67}], "agreement": {"margin": 0.05, "all methods": {"on_each_member's_sign": {"agree": 5, "disagree": 0}, "on_each_pair's_order": {"agree": 4, "disagree": 0, "too_close_to_tell": 6}}, "rev-vdW-DF2 against r²SCAN+rVV10": {"on_each_member's_sign": {"agree": 5, "disagree": 0}, "on_each_pair's_order": {"agree": 5, "disagree": 0, "too_close_to_tell": 5}, "mean_difference": 0.094, "mean_absolute_difference_as_percent_of_the_mean_size": 25.0, "mean_absolute_difference_in_changes_between_members_as_percent_of_their_mean_size": 42.7}, "RPBE-D3 against r²SCAN+rVV10": {"on_each_member's_sign": {"agree": 5, "disagree": 0}, "on_each_pair's_order": {"agree": 6, "disagree": 0, "too_close_to_tell": 4}, "mean_difference": 0.162, "mean_absolute_difference_as_percent_of_the_mean_size": 43.1, "mean_absolute_difference_in_changes_between_members_as_percent_of_their_mean_size": 70.7}, "HSE06-D3 against r²SCAN+rVV10": {"on_each_member's_sign": {"agree": 5, "disagree": 0}, "on_each_pair's_order": {"agree": 6, "disagree": 0, "too_close_to_tell": 4}, "mean_difference": 0.02, "mean_absolute_difference_as_percent_of_the_mean_size": 12.8, "mean_absolute_difference_in_changes_between_members_as_percent_of_their_mean_size": 42.7}, "ωB97M-V against r²SCAN+rVV10": {"on_each_member's_sign": {"agree": 5, "disagree": 0}, "on_each_pair's_order": {"agree": 7, "disagree": 0, "too_close_to_tell": 3}, "mean_difference": -0.032, "mean_absolute_difference_as_percent_of_the_mean_size": 10.6, "mean_absolute_difference_in_changes_between_members_as_percent_of_their_mean_size": 26.8}}}]}